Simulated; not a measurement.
{"formula": "LiLuF4", "space_group": "I4_1/a", "property": "relaxed structure and ground state", "method": {"name": "PBE", "program": "dft", "in_general": "The crystal is relaxed with density functional theory in a plane-wave PAW code, using PBE, a GGA functional, with spin. DFT starts from a learned potential's guess (PET-MAD or PET-OMat) where that lies near the starting structure, and from the starting structure too where the guess goes far. A few collinear magnetic orders are tried wherever a moment survives, and the relaxation keeps the starting symmetry unless such an order lowers it. All this is at 0 K, for perfectly ordered crystals, without zero-point energy, spin–orbit coupling, a Hubbard U or long-range dispersion forces."}, "values": {"volume_Å3_per_atom": 11.95, "density_g_per_cm3": 5.97, "formation_energy_eV_per_atom": -3.689, "band_gap_eV": 7.37, "least_direct_gap_eV": 7.44, "magnetic_order": "none"}, "structure": {"origin_choice": 2, "cell": {"a": 5.189, "c": 10.652}, "sites": [["Li", "4a", 0, 0.25, 0.125], ["Lu", "4b", 0, 0.25, 0.625], ["F", "16f", 0.168, 0.0344, 0.7946]], "relaxed_in": "PBE", "starting_structure": "a guess, made by putting other elements into another crystal's structure, and relaxing or resizing it with learned potentials", "before_relaxation": {"space_group": "I4_1/a", "origin_choice": 2, "cell": {"a": 5.132, "c": 10.507}, "sites": [["Li", "4a", 0, 0.25, 0.125], ["Lu", "4b", 0, 0.25, 0.625], ["F", "16f", 0.1673, 0.0328, 0.7937]]}}, "notes_on_the_results": {"notes": ["Relaxed LiLuF₄: space group I4_1/a, 12 atoms in the primitive cell, 11.95 Å³ per atom, 5.97 g/cm³", "Neighbours: Li has 4 F at 1.92 Å [LiF₄ tetrahedron, angles 102 to 127°]. Lu has 8 F (4 at 2.23 and 4 at 2.30 Å) [LuF₈ triangular dodecahedron]. F has 1 Li at 1.92 Å and 2 Lu at 2.23 and 2.30 Å. The shortest Li–Lu distance is 3.67 Å, Li–Li 3.72 Å and Lu–Lu 3.72 Å.", "Formation energy: −3.689 eV per atom, from bcc Li (space group Im-3m), hcp Lu (space group P6_3/mmc) and F₂ molecules.", "Magnetism: no moments survive from a start with parallel spins.", "Band gap (PBE): 7.37 eV, indirect, from a point near k = (0.25, 0.21, 1) to Γ. The least direct gap is 7.44 eV, at Γ. Here k is in the reciprocal axes of the conventional cell."]}, "run_times": {"this_calculation": ["The learned potential PET-MAD, first guess at the structure, which DFT may not use (12 atoms): 15 s on 4 vCPUs (Intel Xeon).", "PBE single point, 2 runs (12 atoms): 6 s (245 k-points) and 12 s (75 k-points, spin-polarised) on 4 vCPUs.", "PBE relaxation (12 atoms, 75 k-points, 7 steps): 8 s on 4 vCPUs (AMD EPYC).", "PBE single point with band energies, 2 runs (12 atoms, 75 k-points): 10 s (bands at 13 k-points) and 11 s (bands at 81 k-points) on 4 vCPUs.", "Together these used 4.1 vCPU-minutes."]}}